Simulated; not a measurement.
{"title": "Ordered monolayers of R–C≡CH (R = butyl) on bare Ru(0001)", "method": "Plane-wave PAW DFT in VASP 6.6.1, at 0 K with no vibrations. rev-vdW-DF2 relaxed the structures, and r²SCAN+rVV10, optB88-vdW and BEEF-vdW are single points on those. The three vdW-DFs use VASP's recommended PAW datasets at 500 eV, and r²SCAN+rVV10 harder ones at 600 eV. The single points have real-space projectors, a dipole correction and on a metal a finer mesh of k-points than the relaxations. Smearing is Gaussian, of 0.15 eV on a metal and otherwise 0.03, and energies are extrapolated to none. At each density, rigid molecules with extended chains were packed from random starts, the learned potential PET-MAD-S with D3 relaxed and varied the best of those, and DFT relaxed the lowest few. The free molecule is the lowest of up to four conformers, with its chain extended.", "known_errors": "This kind of calculation missed our marks against measured monolayers, each of which was compared at its measured density, or else at the one with the lowest energy per molecule. For 33 layers the change of work function was off by 0.5 to 0.6 eV (69 to 87%, by the functional), mostly too negative, which is about as poor as guessing one value. Only 8 of those were measured from a clean face, and there rev-vdW-DF2 was off by 0.4 eV (56%). The tilts of 22 were off by 23° (109%), mostly too large. The thicknesses of 13 were off by 18%, and the densities of 18 by 19%, both mostly too small. The energies are unchecked. A second, harder search of 55 random layers found a packing over 0.1 eV lower for 3 of them, by up to 0.3 eV (16%). It moved their changes of work function, which depend strongly on the packing, by about 0.14 eV (12%) on average, and by up to 1.6 eV. Finer k-points moved 16 layers' energies by at most 0.02 eV (0.3% on average). The layer is a perfect crystal with at most three molecules in its cell, on a flat face. So small a cell can space the heads unevenly, which overstates a layer's crowding. A real layer has disordered chains, domains and pinholes, and may rebuild the face, as thiolates do on Cu, Ag and Au by binding adatoms. The search started from the stated form of the head, with acidic protons free to move, so another form may be lower. No barrier to forming the layer, or to its falling apart, was calculated. The energies leave out the entropy that a gas loses on binding, and any solvent, so they don't by themselves say which density forms. ", "face": {"name": "bare Ru(0001)", "made": "The slab was cut from the bulk crystal, with 4 atomic layers. The lowest 2 are held at the bulk's places. It keeps the lattice constants of r²SCAN+rVV10, and was relaxed again in each layer's own cell."}, "molecule": {"formula": "C₆H₁₀", "smiles": "C#CCCCC", "R": "butyl"}, "equation": "R–C≡CH → RCC* + ½ H₂", "notation": "* marks what is on the face, and a negative energy is downhill from the clean face and the gas. A tilt is from the face's normal, and the thickness runs from the clean face's highest atom to each molecule's highest, both other than H, and is averaged over the cell's molecules. The change of work function is that of the vacuum level over the face, against that under the slab.", "layers": [{"molecules_per_nm²": 5.29, "area_per_molecule_Å²": 18.9, "molecules_in_the_cell": 1, "k_points": "10×10", "energy_of_the_equation_per_molecule_eV": {"rev-vdW-DF2": -2.73, "r²SCAN+rVV10": -2.91, "optB88-vdW": -2.63, "BEEF-vdW": -2.14}, "energy_per_area_in_rev-vdW-DF2_eV_per_nm²": -14.4, "change_of_work_function_eV": {"rev-vdW-DF2": -1.54, "r²SCAN+rVV10": -1.53, "optB88-vdW": -1.5, "BEEF-vdW": -1.35}, "work_function_of_the_clean_slab_eV": {"rev-vdW-DF2": 5.33, "r²SCAN+rVV10": 5.16, "optB88-vdW": 5.32, "BEEF-vdW": 5.23}, "tilt_of_each_tail_degrees": [17], "thickness_Å": 6.8, "gauche_bonds_within_the_cell's_tails": 0, "each_molecule's_bonds_to_the_face_Å": ["C–Ru 1.98, C–Ru 2.04, C–Ru 2.04, C–Ru 2.25, C–Ru 2.26, C–Ru 2.30"], "packings_relaxed_with_the_potential": 49, "DFT's_other_packings_above_it_eV_per_molecule": [0.01]}, {"molecules_per_nm²": 4.54, "area_per_molecule_Å²": 22.0, "molecules_in_the_cell": 2, "k_points": "5×9", "energy_of_the_equation_per_molecule_eV": {"rev-vdW-DF2": -2.73, "r²SCAN+rVV10": -2.94, "optB88-vdW": -2.65, "BEEF-vdW": -2.08}, "energy_per_area_in_rev-vdW-DF2_eV_per_nm²": -12.4, "change_of_work_function_eV": {"rev-vdW-DF2": -1.4, "r²SCAN+rVV10": -1.4, "optB88-vdW": -1.34, "BEEF-vdW": -1.23}, "work_function_of_the_clean_slab_eV": {"rev-vdW-DF2": 5.33, "r²SCAN+rVV10": 5.16, "optB88-vdW": 5.32, "BEEF-vdW": 5.23}, "tilt_of_each_tail_degrees": [51, 40], "thickness_Å": 5.8, "gauche_bonds_within_the_cell's_tails": 0, "each_molecule's_bonds_to_the_face_Å": ["C–Ru 1.94, C–Ru 2.13, C–Ru 2.15, C–Ru 2.20, C–Ru 2.25, C–Ru 2.63", "C–Ru 1.98, C–Ru 2.11, C–Ru 2.12, C–Ru 2.20, C–Ru 2.22, C–Ru 2.50"], "packings_relaxed_with_the_potential": 77, "DFT's_other_packings_above_it_eV_per_molecule": [0.01, 0.06]}, {"molecules_per_nm²": 3.97, "area_per_molecule_Å²": 25.2, "molecules_in_the_cell": 1, "k_points": "9×9", "energy_of_the_equation_per_molecule_eV": {"rev-vdW-DF2": -2.82, "r²SCAN+rVV10": -3.02, "optB88-vdW": -2.72, "BEEF-vdW": -2.22}, "energy_per_area_in_rev-vdW-DF2_eV_per_nm²": -11.2, "change_of_work_function_eV": {"rev-vdW-DF2": -1.29, "r²SCAN+rVV10": -1.29, "optB88-vdW": -1.25, "BEEF-vdW": -1.12}, "work_function_of_the_clean_slab_eV": {"rev-vdW-DF2": 5.34, "r²SCAN+rVV10": 5.16, "optB88-vdW": 5.32, "BEEF-vdW": 5.23}, "tilt_of_each_tail_degrees": [44], "thickness_Å": 5.6, "gauche_bonds_within_the_cell's_tails": 0, "each_molecule's_bonds_to_the_face_Å": ["C–Ru 1.97, C–Ru 2.10, C–Ru 2.12, C–Ru 2.20, C–Ru 2.23, C–Ru 2.39"], "packings_relaxed_with_the_potential": 54, "DFT's_other_packings_above_it_eV_per_molecule": [0.01, 0.07]}], "between_the_densities": {"molecules_per_nm²_with_the_lowest_energy_per_molecule": {"rev-vdW-DF2": 3.97, "r²SCAN+rVV10": 3.97, "optB88-vdW": 3.97, "BEEF-vdW": 3.97}, "one_density_is_within_0.05_eV_of_the_lowest_in_every_method": true, "energy_of_each_added_molecule_eV": {"from 3.97 to 4.54 per nm²": {"rev-vdW-DF2": -2.2, "r²SCAN+rVV10": -2.3, "optB88-vdW": -2.1, "BEEF-vdW": -1.1}, "from 4.54 to 5.29 per nm²": {"rev-vdW-DF2": -2.7, "r²SCAN+rVV10": -2.7, "optB88-vdW": -2.6, "BEEF-vdW": -2.5}}, "note": "An added molecule's energy is a small difference between two layers, which magnifies their errors several times."}, "structure_of_one_layer": {"molecules_per_nm²": 4.54, "cell_Å": [[-9.44, 2.336, 0.0], [0.0, -4.671, 0.0], [0.0, 0.0, 30.0]], "atoms_Å": ["Ru -6.74 -0.78 1.00 held", "Ru -5.39 -1.56 3.13 held", "Ru -6.73 -0.78 5.27", "Ru -5.42 -1.52 7.38", "Ru -8.09 1.56 1.00 held", "Ru -6.74 0.78 3.13 held", "Ru -8.08 1.54 5.25", "Ru -6.73 0.78 7.44", "Ru -4.05 -0.78 1.00 held", "Ru -2.70 -1.56 3.13 held", "Ru -4.03 -0.78 5.24", "Ru -2.67 -1.61 7.38", "Ru -5.39 -3.11 1.00 held", "Ru -4.05 0.78 3.13 held", "Ru -5.39 -3.12 5.27", "Ru -4.07 0.79 7.37", "Ru -1.35 -0.78 1.00 held", "Ru 0.00 -1.56 3.13 held", "Ru -1.34 -0.79 5.27", "Ru -0.07 -1.56 7.38", "Ru -2.70 -3.11 1.00 held", "Ru -1.35 -3.89 3.13 held", "Ru -2.69 -3.12 5.25", "Ru -1.32 -3.86 7.34", "Ru 0.00 -3.11 1.00 held", "Ru -8.09 -1.56 3.13 held", "Ru 0.01 -3.12 5.25", "Ru -8.12 -1.53 7.37", "C -3.88 3.79 8.71", "C -4.96 4.48 9.13", "C -5.47 4.87 10.49", "C -4.41 4.74 11.59", "C -4.00 3.31 11.91", "C -3.00 3.23 13.07", "H -6.35 4.24 10.73", "H -5.84 5.90 10.44", "H -3.52 5.32 11.30", "H -4.81 5.21 12.51", "H -4.90 2.73 12.16", "H -3.56 2.84 11.01", "H -3.43 3.66 13.99", "H -2.08 3.79 12.84", "H -2.71 2.19 13.29", "C -8.05 1.53 8.72", "C -9.21 2.18 9.04", "C -10.02 2.55 10.25", "C -9.27 3.39 11.30", "C -8.25 2.59 12.11", "C -7.65 3.39 13.26", "H -10.39 1.61 10.71", "H -10.92 3.10 9.93", "H -8.78 4.24 10.79", "H -10.02 3.81 11.99", "H -8.74 1.68 12.51", "H -7.45 2.23 11.43", "H -8.43 3.71 13.97", "H -7.13 4.29 12.90", "H -6.92 2.79 13.83"]}, "run_times": ["rev-vdW-DF2 relaxation of a molecule in VASP, with the learned potential PET-MAD-S choosing the steps (16 atoms): 193 s on 32 vCPUs (AMD EPYC).", "single points of a molecule in VASP, in rev-vdW-DF2, optB88-vdW, BEEF-vdW (16 atoms): 269 s on 32 vCPUs (AMD EPYC).", "single points of a molecule in VASP, in r²SCAN+rVV10 (16 atoms): 218 s on 32 vCPUs (AMD EPYC).", "rev-vdW-DF2 relaxation of a molecule in VASP, with the learned potential PET-MAD-S choosing the steps (2 atoms): 160 s on 8 vCPUs (AMD EPYC).", "single points of a molecule in VASP, in rev-vdW-DF2, optB88-vdW, BEEF-vdW (2 atoms): 206 s on 8 vCPUs (AMD EPYC).", "single points of a molecule in VASP, in r²SCAN+rVV10 (2 atoms): 183 s on 8 vCPUs (AMD EPYC).", "search over packings with the learned potential PET-MAD-S and D3, 2 runs (27 to 31 atoms): 84 to 157 s each on 16 vCPUs (AMD EPYC, Intel Xeon).", "rev-vdW-DF2 relaxation in VASP, with the learned potential PET-MAD-S choosing the steps, 13 runs (12 to 31 atoms): 714 to 2,504 s each on 16 vCPUs (AMD EPYC, Intel Xeon).", "single points in VASP, in rev-vdW-DF2, optB88-vdW, BEEF-vdW, 7 runs (12 to 31 atoms): 2,183 to 3,192 s each on 16 vCPUs (AMD EPYC, Intel Xeon).", "single points in VASP, in r²SCAN+rVV10, 6 runs (12 to 58 atoms): 1,599 to 6,145 s each on 32 vCPUs (AMD EPYC, Intel Xeon).", "single points in VASP, in rev-vdW-DF2, with spin, 2 runs (27 to 31 atoms): 581 to 847 s each on 16 vCPUs (AMD EPYC).", "search over packings with the learned potential PET-MAD-S and D3 (58 atoms): 268 s on 32 vCPUs (AMD EPYC).", "rev-vdW-DF2 relaxation in VASP, with the learned potential PET-MAD-S choosing the steps, 3 runs (58 atoms): 3,164 to 4,030 s each on 32 vCPUs (AMD EPYC).", "single points in VASP, in rev-vdW-DF2, optB88-vdW, BEEF-vdW (58 atoms): 2,624 s on 32 vCPUs (AMD EPYC).", "single points in VASP, in rev-vdW-DF2, with spin (58 atoms): 1,124 s on 32 vCPUs (AMD EPYC)."]}